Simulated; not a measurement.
{"formula": "LaYPd4Sn2", "space_group": "R-3m", "property": "orbital make-up of the electronic states", "method": {"name": "r²SCAN, with Löwdin's projections of the states", "program": "our DFT code", "known_error": "In our tests on 61 crystals, our DFT code and VASP agreed within 0.05 eV on a centre and 1 point on a share nine times in ten, but another choice of orbitals often changes a share by 10 to 60% of itself, and typically moves a centre by 0.1 eV, or by 0.3 for an early metal's d and 0.7 for a metal's p."}, "notes": ["Our DFT code projects the states on free atoms' orbitals, made orthogonal by Löwdin's method, and our own script averages over energy, so counts and shares are approximate.", "A shell's centre is the mean energy of the middle 80% of its filled states, over all its element's atoms, and its marks are the means around their 10% and 90% points. Its count includes its share of the bonds, so a formally empty shell has one too.", "Energies are from the Fermi level, and states are counted down to −12 eV, or −17 for La 5d, Y 4d, Sn 5s and Sn 5p. A shell may have gaps between its marks, so its centre is a mean and needn't be a level. Weight in a distant band can pull a mark far out, and the centre too.", "Densities of states are of both spins, and are converged to about 5%, except beside narrow peaks and in dips. Those at the Fermi level are averaged over about 0.1 eV, so beside a steep edge they take in its tail.", "The rest of the states lies in shells that aren't named, such as most elements' outer s, or in no orbital, as between the atoms. Most metals' empty p shells aren't projected on, so their neighbours' counts and shares take in part of that weight.", "The d shells of La and Y are wide enough to take in part of the neighbours' states, so their weight in the filled states and at the Fermi level can be too high.", "The f shell of La is empty in the free atom, so its count is mixed in from other states, and its weight in the filled states and at the Fermi level depends much on the projection.", "These states are calculated without spin–orbit coupling, which would split Sn 5p."], "structure": {"cell": {"a": 4.654, "c": 26.85}, "sites": [["La", "3a", 0, 0, 0], ["Y", "3b", 0, 0, 0.5], ["Pd", "6c", 0, 0, 0.1156], ["Pd", "6c", 0, 0, 0.3957], ["Sn", "6c", 0, 0, 0.2444]], "relaxed_in": "r²SCAN", "starting_structure": "a guess, made by putting other elements into another crystal's structure, and relaxing or resizing it with learned potentials"}, "values": {"filled_shells": {"La 5d": {"electrons_per_atom": 2.0, "centre_eV": -2.46, "lower_mark_eV": -5.9, "upper_mark_eV": -0.3}, "La 4f": {"electrons_per_atom": 0.2, "centre_eV": -2.19, "lower_mark_eV": -4.2, "upper_mark_eV": -0.3}, "Y 4d": {"electrons_per_atom": 2.0, "centre_eV": -2.83, "lower_mark_eV": -6.3, "upper_mark_eV": -0.4}, "Pd 4d": {"electrons_per_atom": 9.3, "centre_eV": -3.25, "lower_mark_eV": -4.5, "upper_mark_eV": -2.0}, "Sn 5s": {"electrons_per_atom": 1.3, "centre_eV": -7.94, "lower_mark_eV": -8.8, "upper_mark_eV": -2.8}, "Sn 5p": {"electrons_per_atom": 2.9, "centre_eV": -2.97, "lower_mark_eV": -5.1, "upper_mark_eV": -0.4}}, "states_at_the_fermi_level_per_eV_per_atom": 0.55, "mean_states_per_eV_per_atom_in_ranges_from_the_fermi_level": {"−1.5 to 0 eV": 0.51, "−0.3 to 0 eV": 0.51, "0 to 0.3 eV": 0.54, "0 to 1.5 eV": 0.46}, "shares_at_the_fermi_level_percent": {"Sn 5p": 30, "Pd 4d": 25, "La 5d": 18, "Y 4d": 12, "La 4f": 1, "Sn 5s": 1, "the rest": 12}, "states_at_the_fermi_level_per_eV_per_atom_of_its_element": {"La 5d": 0.8, "La 4f": 0.066, "Y 4d": 0.53, "Pd 4d": 0.28, "Sn 5s": 0.025, "Sn 5p": 0.66}}, "ground_state": {"method": "r²SCAN", "program": "our DFT code", "energy_above_hull_meV_per_atom": 43, "magnetic_order": "none"}, "notes_on_the_results": {"notes": ["Within 1.5 eV of the Fermi level the density of states, per eV and atom and averaged over about 0.1 eV, is highest (0.65) at +1.30 eV. Within 1.5 eV of the Fermi level it is lowest (0.35) at +1.00 eV."]}, "run_times": {"this_property": ["Our DFT code, r²SCAN single point with density of states (8 atoms, 9×9×9 k-mesh, 17×17×17 k-mesh for the density of states): 24 s on 16 vCPUs (AMD EPYC)."]}}